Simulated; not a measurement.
{"material": "Pbam Ca₂SnO₄(101) on F-43m GaP(110)", "family": "junctions of semiconductors and insulators", "design": {"substrate": "GaP", "film": "Ca2SnO4", "fit": 1}, "method": "One abrupt interface between two stoichiometric slabs in vacuum, at 0 K, with the film strained to the substrate. Indices are on the axes of each space group's standard setting. Each crystal was relaxed beforehand in r²SCAN+rVV10 in VASP. The learned potential PET-MAD ranked its faces and endings, and with D3 chose the arrangement, and but for magnetic metals and some other magnets set the film's thinning and inner displacements and each slab's far face, which DFT holds as they are. r²SCAN+rVV10 in our DFT code (PAW, 480 eV, dipole correction) relaxed up to 6 Å on each side of the interface, and the same atoms of each slab alone, for up to three pairs of endings. The values are those of the pair with the highest work of separation less the cost of its two cuts, which is the potential's less what the bare slabs gain in DFT. Band edges are those of the unstrained bulk crystals in HSE06, plus any spin–orbit shift from r²SCAN in VASP, lined up by the atoms' potentials in each slab's middle, and followed to the interface along any field there.", "check_against_measurements": {"summary": "The valence offsets were compared with published measurements on 103 pairs, whatever face was measured, and the conduction offsets on 40, many of them derived from measured gaps. They were 0.91 and 0.93 eV off (root mean square). Half of the valence offsets were within 0.38 eV, but 19 missed by over 1 eV, and the worst by 3.9 eV. Sorted afterwards, those with a face that is said to be made neutral by a partly filled plane, or with a warning of a field, did no better than predicting no change, and those with a gap of over 6 eV were about 1.2 eV off. The work and the dipole are unchecked. About a fifth of the library was added after this comparison: most of its magnets, ordered alloys and semimetals, every crystal of over 24 atoms, and those with Pr, Nd or a noble gas.", "properties": {"valence offset": {"bar": "missed, with a mean error in a change of 0.92 eV, against a bar of 0.35 and 1.76 for predicting no change", "least_change_taken_as_resolved": "0.95 eV"}, "conduction offset": {"bar": "missed, with a mean error in a change of 0.70 eV, against a bar of 0.35 and 1.42 for predicting no change", "least_change_taken_as_resolved": "0.95 eV"}}}, "known_limit": "Our DFT code often warns that a k-mesh, which is shifted off Γ, lacks the crystal's symmetry. For 107 bulk crystals with that warning, the HSE06 gaps were within 0.1 eV of VASP's. Its effect on the slabs is untested.", "warnings": ["Nothing tests how far the two crystals would react in time, or whether this interface could be grown. Other faces, endings or oxygen contents can give very different values."], "caution": "Some of these results are doubtful; see the notes after them.", "substrate": {"formula": "GaP", "space_group": "F-43m", "lattice_lengths_A": [5.434, 5.434, 5.434], "face": "(110)", "cells_in_the_ending": 1, "outer_planes_before_relaxing": "GaP, GaP at 1.9 Å", "on_the_relaxed_bare_face": "each element's outermost atom lies at a depth of 0.0 Å for P and 0.6 Å for Ga", "hse06_gap_eV": 2.21, "r2scan_rvv10_gap_without_spin_orbit_coupling_eV": 1.79, "spin_orbit_coupling_included": true, "bare_ionisation_energy_eV": 5.75, "bare_electron_affinity_eV": 3.53}, "film": {"formula": "Ca2SnO4", "space_group": "Pbam", "lattice_lengths_A": [5.748, 9.68, 3.268], "face": "(101)", "cells_in_the_ending": 1, "outer_planes_before_relaxing": "O, CaO at 0.5 Å, CaSn at 0.9 Å, O₂ at 1.3 Å (the cut goes through a plane of O₃, and leaves it partly filled, with O)", "on_the_relaxed_bare_face": "each element's outermost atom lies at a depth of 0.0 Å for O, 0.2 Å for Ca and 0.6 Å for Sn", "note": "The lattice lengths are the unstrained crystal's, and the bare levels the strained film's.", "hse06_gap_eV": 4.47, "r2scan_rvv10_gap_without_spin_orbit_coupling_eV": 3.46, "spin_orbit_coupling_included": true, "bare_ionisation_energy_eV": 6.37, "bare_electron_affinity_eV": 1.9}, "fit": "1 cell of Ca₂SnO₄(101) on 3 of GaP(110), with [10-1] along [1-1-2], in 62.6 Å² and 151 atoms; the film is strained by +0.7% and −2.8% in the plane and +0.9% along its normal", "values": {"valence_offset_eV": -2.2, "conduction_offset_eV": 0.06, "work_of_separation_J_per_m2": 1.02, "shortest_distance_across_A": 1.89, "interface_dipole_eV": -1.57, "alignment": "between types I and II, as the two conduction edges are nearly level"}, "standard_errors": {}, "definitions": {"valence_offset_eV": "The film's valence edge less the substrate's.", "conduction_offset_eV": "The film's conduction edge less the substrate's.", "work_of_separation_J_per_m2": "The energy to part the interface into two relaxed slabs, with the film still strained.", "shortest_distance_across_A": "The shortest distance between an atom of the substrate and one of the film.", "interface_dipole_eV": "How far joining raises the film's levels against the substrate's, from where a common vacuum level puts them."}, "search": ["the learned potential PET-MAD, with D3's dispersion, relaxed 32 placings, and has a work of separation of 1.03 J/m² for this one", "GaP ends, before relaxing and in one cell of its face, in GaP, GaP at 1.9 Å", "Ca₂SnO₄ ends, before relaxing and in one cell of its face, in O, CaO at 0.5 Å, CaSn at 0.9 Å, O₂ at 1.3 Å (the cut goes through a plane of O₃, and leaves it partly filled, with O)"], "other_endings": [], "bonding": "shortest distance across 1.89 Å (O–Ga, the film's atom first); contacts within 1.17 times their covalent radii and 0.7 Å of both atoms' shortest: O–Ga 3.2 per nm² at 1.89–1.93 Å, Sn–P 1.6 per nm² at 2.80 Å, Ca–P 3.2 per nm² at 2.80–3.10 Å", "structure": {"cell_A": [[3.843, 5.434, 0.0], [-7.685, 5.434, 0.0], [0.0, 0.0, 50.4]], "symbols": "Ga P Ga P Ga P Ga P Ga P Ga P Ga P Ga P Ga P Ga P Ga P Ga P Ga P Ga P Ga P Ga P Ga P Ga P Ga P Ga P Ga P Ga P Ga P Ga P Ga P Ga P Ga P Ga P Ga P Ga P O O Ca Sn Ca O O O O Ca Sn Ca O O O O Ca Sn Ca O O O O Ca Sn Ca O O O O Ca Sn Ca O O O O Ca Sn Ca O O O O Ca Sn Ca O O O O Ca Sn Ca O O O O Ca Sn Ca O O O O Ca Sn Ca O O O O Ca Sn Ca O O O O Ca Sn Ca O O O O Ca Sn Ca O O", "substrate_atoms": 60, "positions_from_the_learned_potential_A": [[-1.93, 7.77, 7.15], [-3.85, 6.64, 6.55], [-3.84, 5.44, 8.59], [-5.77, 4.08, 8.68], [-1.92, 8.14, 10.61], [-3.84, 6.77, 10.57], [-3.84, 5.43, 12.51], [-1.92, 9.51, 12.51], [-1.92, 8.15, 14.43], [-3.84, 6.79, 14.43], [-3.84, 5.43, 16.35], [-1.92, 9.51, 16.35], [-1.92, 8.15, 18.27], [-3.84, 6.79, 18.27], [-3.83, 5.4, 20.15], [-1.93, 9.49, 20.23], [-1.98, 8.21, 22.25], [-3.83, 6.74, 22.08], [-3.97, 5.03, 23.65], [-2.07, 9.47, 24.32], [-5.77, 7.77, 7.15], [-0.01, 1.2, 6.55], [-0.0, 0.0, 8.59], [1.92, 4.08, 8.68], [-5.76, 8.14, 10.61], [-0.0, 1.34, 10.57], [0.0, 0.0, 12.51], [1.92, 4.08, 12.51], [1.92, 2.72, 14.43], [0.0, 1.36, 14.43], [0.0, 0.0, 16.35], [1.92, 4.08, 16.35], [1.92, 2.72, 18.27], [0.0, 1.36, 18.27], [-0.0, 0.01, 20.22], [1.92, 4.1, 20.14], [-5.72, 8.13, 22.01], [0.01, 1.39, 22.13], [-0.1, 0.14, 24.16], [2.12, 3.87, 23.93], [-1.93, 2.34, 7.15], [-0.01, 6.64, 6.55], [-0.0, 5.44, 8.59], [-1.92, 4.08, 8.68], [-1.92, 2.7, 10.61], [-0.0, 6.77, 10.57], [0.0, 5.43, 12.51], [-1.92, 4.08, 12.51], [-1.92, 2.72, 14.43], [0.0, 6.79, 14.43], [0.0, 5.43, 16.35], [-1.92, 4.08, 16.35], [-1.92, 2.72, 18.27], [-0.0, 6.79, 18.27], [-0.01, 5.45, 20.2], [-1.91, 4.07, 20.17], [-1.91, 2.72, 22.09], [-0.03, 6.82, 22.13], [0.29, 5.2, 23.8], [-1.94, 3.97, 24.1], [0.36, 6.5, 43.85], [-2.36, 4.94, 43.83], [2.43, 6.06, 43.6], [-0.5, 4.76, 43.27], [-3.76, 3.23, 43.36], [1.4, 4.05, 43.15], [-5.31, 5.31, 42.66], [-1.04, 2.69, 42.66], [-1.82, 7.83, 42.35], [1.32, 1.94, 42.24], [-2.75, 9.45, 41.77], [-3.21, 6.03, 41.97], [3.63, 5.55, 41.7], [-0.66, 5.1, 41.23], [-4.39, 8.14, 41.18], [-3.32, 3.74, 41.03], [1.68, 4.65, 40.77], [-1.43, 3.22, 40.61], [-0.67, 7.25, 40.38], [0.49, 2.72, 40.19], [-2.32, 9.41, 39.77], [1.69, 6.81, 39.78], [-2.71, 6.43, 39.57], [0.31, 0.59, 39.33], [-3.85, 8.02, 39.12], [-4.08, 4.64, 38.97], [2.73, 4.22, 38.74], [-1.64, 3.79, 38.51], [-5.34, 6.71, 38.37], [-0.44, 7.87, 38.11], [0.73, 3.36, 37.93], [-2.38, 1.93, 37.72], [-1.64, 5.94, 37.51], [-0.47, 1.43, 37.33], [-3.26, 8.02, 37.08], [0.73, 5.51, 36.93], [-3.65, 5.08, 36.68], [3.23, 4.66, 36.5], [-4.77, 6.7, 36.29], [-1.24, 8.74, 36.08], [1.81, 2.89, 35.89], [-2.57, 2.46, 35.64], [-6.27, 5.38, 35.5], [-1.38, 6.55, 35.25], [-0.21, 2.04, 35.06], [0.53, 6.04, 34.85], [-2.58, 4.61, 34.64], [2.44, 5.53, 34.46], [-4.2, 6.69, 34.21], [-0.21, 4.18, 34.06], [-4.59, 3.75, 33.81], [2.3, 3.34, 33.63], [-5.71, 5.37, 33.42], [-2.18, 7.41, 33.21], [0.87, 1.56, 33.03], [0.33, 6.57, 32.78], [-3.37, 9.49, 32.63], [-2.32, 5.22, 32.38], [2.69, 6.14, 32.2], [-0.41, 4.71, 31.99], [-3.52, 3.28, 31.77], [1.5, 4.21, 31.59], [-5.14, 5.36, 31.34], [-1.15, 2.86, 31.17], [-1.67, 7.86, 30.95], [1.31, 2.0, 30.76], [-2.79, 9.49, 30.59], [-3.08, 6.06, 30.36], [-0.09, 0.22, 30.15], [-0.62, 5.28, 29.91], [-4.3, 8.11, 29.94], [-3.25, 3.92, 29.47], [1.7, 4.86, 29.34], [-1.33, 3.41, 29.09], [-0.59, 7.43, 28.91], [0.57, 2.87, 28.72], [-2.29, 9.4, 28.51], [-2.0, 1.54, 28.25], [-2.62, 6.56, 27.98], [0.37, 0.6, 27.81], [-3.92, 8.1, 27.93], [-4.19, 4.76, 27.44], [2.79, 4.28, 27.38], [-1.46, 3.97, 27.05], [-5.24, 6.81, 27.1], [-0.27, 8.08, 26.73], [0.93, 3.39, 26.42], [-2.24, 2.15, 26.22], [-1.51, 6.34, 26.03], [-0.38, 1.37, 25.63], [0.6, 5.87, 25.54]], "relaxed_positions_A": [[-1.93, 7.77, 7.15], [-3.85, 6.64, 6.55], [-3.84, 5.44, 8.59], [-5.77, 4.08, 8.68], [-1.92, 8.14, 10.61], [-3.84, 6.77, 10.57], [-3.84, 5.43, 12.51], [-1.92, 9.51, 12.51], [-1.92, 8.15, 14.43], [-3.84, 6.79, 14.43], [-3.84, 5.43, 16.35], [-1.92, 9.51, 16.35], [-1.92, 8.15, 18.27], [-3.84, 6.79, 18.27], [-3.84, 5.39, 20.15], [-1.93, 9.49, 20.24], [-1.97, 8.21, 22.26], [-3.83, 6.75, 22.09], [-3.97, 5.04, 23.65], [-2.06, 9.47, 24.34], [-5.77, 7.77, 7.15], [-0.01, 1.2, 6.55], [-0.0, 0.0, 8.59], [1.92, 4.08, 8.68], [-5.76, 8.14, 10.61], [-0.0, 1.34, 10.57], [0.0, 0.0, 12.51], [1.92, 4.08, 12.51], [1.92, 2.72, 14.43], [0.0, 1.36, 14.43], [0.0, 0.0, 16.35], [1.92, 4.08, 16.35], [1.92, 2.72, 18.27], [0.0, 1.36, 18.27], [0.0, 0.02, 20.22], [1.92, 4.1, 20.15], [-5.73, 8.13, 22.02], [0.01, 1.39, 22.15], [-0.1, 0.15, 24.18], [2.14, 3.87, 23.95], [-1.93, 2.34, 7.15], [-0.01, 6.64, 6.55], [-0.0, 5.44, 8.59], [-1.92, 4.08, 8.68], [-1.92, 2.7, 10.61], [-0.0, 6.77, 10.57], [0.0, 5.43, 12.51], [-1.92, 4.08, 12.51], [-1.92, 2.72, 14.43], [0.0, 6.79, 14.43], [0.0, 5.43, 16.35], [-1.92, 4.08, 16.35], [-1.92, 2.72, 18.27], [0.0, 6.79, 18.27], [-0.01, 5.45, 20.2], [-1.91, 4.07, 20.18], [-1.92, 2.71, 22.09], [-0.03, 6.81, 22.15], [0.29, 5.19, 23.82], [-1.94, 3.97, 24.11], [0.36, 6.51, 43.86], [-2.35, 4.94, 43.83], [2.43, 6.06, 43.6], [-0.5, 4.77, 43.27], [-3.76, 3.24, 43.36], [1.4, 4.06, 43.15], [-5.31, 5.31, 42.66], [-1.04, 2.7, 42.66], [-1.82, 7.83, 42.35], [1.32, 1.95, 42.24], [-2.75, 9.46, 41.77], [-3.21, 6.04, 41.97], [3.63, 5.55, 41.7], [-0.66, 5.11, 41.23], [-4.39, 8.15, 41.18], [-3.32, 3.75, 41.03], [1.68, 4.66, 40.77], [-1.43, 3.22, 40.61], [-0.67, 7.26, 40.38], [0.49, 2.73, 40.19], [-2.32, 9.42, 39.77], [1.69, 6.82, 39.78], [-2.71, 6.44, 39.57], [0.31, 0.59, 39.33], [-3.85, 8.02, 39.12], [-4.07, 4.65, 38.97], [2.74, 4.23, 38.74], [-1.63, 3.8, 38.51], [-5.33, 6.71, 38.37], [-0.44, 7.88, 38.11], [0.73, 3.37, 37.93], [-2.37, 1.94, 37.72], [-1.64, 5.94, 37.51], [-0.47, 1.43, 37.33], [-3.26, 8.03, 37.08], [0.73, 5.51, 36.93], [-3.65, 5.08, 36.68], [3.24, 4.67, 36.5], [-4.77, 6.71, 36.29], [-1.24, 8.74, 36.08], [1.81, 2.9, 35.9], [-2.57, 2.47, 35.64], [-6.27, 5.39, 35.5], [-1.38, 6.55, 35.25], [-0.21, 2.04, 35.06], [0.53, 6.04, 34.85], [-2.58, 4.61, 34.64], [2.44, 5.54, 34.46], [-4.2, 6.7, 34.21], [-0.21, 4.19, 34.07], [-4.59, 3.76, 33.81], [2.3, 3.34, 33.63], [-5.7, 5.38, 33.42], [-2.18, 7.42, 33.21], [0.87, 1.57, 33.03], [0.33, 6.58, 32.78], [-3.37, 9.49, 32.63], [-2.32, 5.22, 32.38], [2.7, 6.15, 32.2], [-0.41, 4.72, 31.99], [-3.51, 3.29, 31.78], [1.5, 4.21, 31.59], [-5.13, 5.37, 31.34], [-1.15, 2.86, 31.18], [-1.67, 7.86, 30.96], [1.31, 2.01, 30.75], [-2.79, 9.5, 30.59], [-3.08, 6.06, 30.35], [-0.09, 0.22, 30.16], [-0.62, 5.28, 29.92], [-4.3, 8.11, 29.94], [-3.25, 3.92, 29.49], [1.71, 4.86, 29.33], [-1.33, 3.41, 29.09], [-0.6, 7.43, 28.91], [0.57, 2.88, 28.72], [-2.29, 9.4, 28.52], [-2.0, 1.55, 28.26], [-2.61, 6.57, 27.98], [0.36, 0.61, 27.81], [-3.92, 8.1, 27.93], [-4.18, 4.76, 27.44], [2.8, 4.28, 27.38], [-1.46, 3.98, 27.06], [-5.24, 6.81, 27.13], [-0.27, 8.08, 26.74], [0.93, 3.39, 26.43], [-2.24, 2.16, 26.22], [-1.51, 6.36, 26.03], [-0.38, 1.38, 25.64], [0.6, 5.87, 25.56]], "largest_force_eV_per_A": 0.071}, "notes_on_the_results": {"warnings": ["Ca₂SnO₄'s bare levels, and so the dipole, are those of its partly filled plane, and may be far from a real surface's. So may the line-up, where the crystals hardly bond."]}, "run_times": ["structure search with the learned potential PET-MAD and D3 (151 atoms): 311 s on 16 vCPUs (Intel Xeon).", "r²SCAN+rVV10 potentials and edges of a bulk crystal in our DFT code, 2 runs (2 to 14 atoms): 3 to 17 s each on 16 vCPUs (AMD EPYC, Intel Xeon).", "HSE06 band edges of a bulk crystal in our DFT code, 2 runs (2 to 14 atoms): 8 to 13 s each on 16 vCPUs (AMD EPYC, Intel Xeon).", "r²SCAN+rVV10 relaxation of a slab in our DFT code, 3 runs (60 to 151 atoms): 36 to 426 s each on 16 vCPUs (AMD EPYC).", "r²SCAN+rVV10 single point of a slab in our DFT code, 3 runs (60 to 151 atoms): 24 to 184 s each on 16 vCPUs (AMD EPYC)."]}